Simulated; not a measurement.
{"reaction": "Cu(acac)2 + H2O2 → Cu(acac)(OOH) + Hacac", "what": "Protolysis in the gas: the OOH of H2O2 takes the place of acac on Cu, and that leaves with its H.", "abbreviations": {"Hacac": "acetylacetone (enol), C5H8O2", "acac": "acetylacetonate, C5H7O2"}, "about": "One reaction of two uncharged molecules in the gas. The first is a precursor for atomic layer or chemical vapour deposition, a fragment of one or the product of its earlier exchanges, and the other a co-reactant, etchant, by-product or radical that it may meet. Such reactions run where doses overlap, and are only analogues of those on a surface. The reaction was listed by rule, so the same pair may react faster in another way, and its molecules may never have been made. Each is taken as a monomer, though some, such as BH3 and many of Al's, dimerise. Formulas show which atoms are joined, and no multiple bonds.", "method": {"program": "PySCF 2.15.1, in Gaussian basis sets with density fitting. Elements beyond Kr have scalar-relativistic core potentials, and lighter ones no relativity.", "search": "The learned potential OrbMol-v2 searched each molecule's shapes, conformers and spins. It sought the path from random guesses with the bonds half made, and by drawing the free molecules together, and followed each saddle down on both sides. Isomers of one complex are taken to interconvert freely.", "structures": "The lowest few forms of each molecule and the lowest path's saddles were relaxed in ωB97X-D3(BJ), in def2-TZVP with def2-SVP on C and H. So were that path's intermediates, and the reactants' complex and the deepest one where the potential binds them by over 34 kJ/mol, in one whole spin. That functional also gave the harmonic vibrations (by finite differences), the dipoles, the Mayer bond orders and the Hirshfeld charges, whose free atoms are spherical, spin-restricted Hartree–Fock ones.", "energies": "Single points on those structures in def2-TZVPD, with no counterpoise correction. ωB97M-V is the main method, and each molecule has the spin that is lowest in it. Open shells are unrestricted, and so is a singlet saddle, pair's complex or molecule with a partly filled d shell, where ωB97X-D3(BJ) finds that lower. Those states were tested for stability only in that functional, from which the others start. The d⁰ molecules of Cr, Ru and Os were tested too, unless a doubt says otherwise, but are taken as open shells only where all four functionals prefer that by 8 kJ/mol or more, since exact exchange favours it. Other singlet molecules are restricted and untested. r²SCAN has no exact exchange, and usually puts barriers too low. Spin–orbit coupling is left out, but for the levels of free O, OH and halogen atoms, which are from separate first-order PBE0 runs in our DFT code.", "thermal_terms": "Ideal gases at 1 bar, of rigid rotors with unscaled harmonic vibrations, each in one conformer. The entropy of modes under about 100 cm⁻¹ is damped by Grimme's formula. All the methods share these terms.", "rates": "Transition-state theory from the free reactants over each saddle, with Eckart's tunnelling. That is in series with their meeting, as hard spheres 5 Å across, and with the products' parting, by detailed balance with such a meeting (or for a single product, with its falling apart at kT/h). They're forward rates, in the limit of high pressure, with any complex in a steady state. An error of 10 kJ/mol changes one eightfold at 300 °C. The shared entropies' error can be tenfold too, and isn't in the spread."}, "known_errors": ["Against measurements on small molecules, ωB97M-V missed three of our five marks. Its reaction enthalpies are off by 7 kJ/mol on average (8%) in 27 cases with no transition metal, which passed, and by 20 (24%) in 14 with one, which missed. Its 16 rates of abstraction are off threefold on average, which passed. Its 12 other rates are off twentyfold, and their changes between like cases by 106%, which missed. The worst are its only two of transition metals: Ti(NMe2)4 with NH3 is ten million times too slow, for no known reason, and Fe(CO)4 with H2, which changes spin, 20,000 times too fast. Its 20 activation energies are off by 7 kJ/mol (42%), which missed. In that order CCSD(T), which lacks that Ti case, is off by 6%, 16%, elevenfold, eightfold and 21%. Four more cases have no calculated rate. Nearly all the rates are of silanes and germanes, and none is of Mo, W, Ru, Rh or Ir, nor of an exchange between centres, a silylation, an addition to an oxo or a transfer of O.", "In 47 random cases with a rate, most of them small, a separate search from other random starts gave one over ten times higher in 1 (2%), by 300,000 times, and over ten times lower in 2.", "DFT refines only the potential's lowest saddle for a stage, unless that fails. "], "molecules": {"Cu(acac)2": {"spin": "doublet", "reacting_bonds": ["Cu–O 1.92 Å, order 0.58; summed over that group's 2 donor atoms, 1.16"], "charges_e": ["Cu +0.65"], "dipole_D": 0.0, "symmetry_number": 4}, "H2O2": {"spin": "singlet", "reacting_bonds": ["H–O 0.97 Å, order 0.98"], "dipole_D": 1.85, "symmetry_number": 2}, "Cu(acac)(OOH)": {"spin": "doublet", "reacting_bonds": ["Cu–O 1.85 Å, order 0.72; summed over that group's 2 donor atoms, 1.06"], "charges_e": ["Cu +0.61"], "dipole_D": 4.04, "symmetry_number": 1}, "Hacac": {"spin": "singlet", "reacting_bonds": ["H–O 1.01 Å, order 0.86"], "dipole_D": 3.23, "symmetry_number": 1}}, "reaction_enthalpy_at_298_K_kJ_mol": {"ωB97M-V": 77.2, "PW6B95-D3(BJ)": 75.1, "PBE0-D3(BJ)": 74.4, "r²SCAN-D4": 68.6, "range": "8.6 kJ/mol, 12% of their mean size", "signs": "agree"}, "of_which_zero_point_kJ_mol": 1.4, "reaction_entropy_at_298_K_J_mol_K": 34.4, "ωB97M-V_reaction_free_energy_at_1_bar_kJ_mol": {"100 °C": 64.0, "200 °C": 60.2, "300 °C": 56.3, "400 °C": 52.4}, "paths": [{"whole_spin": "doublet", "tries": 72, "path": "The lowest found. A lower one may exist.", "stages": [{"no_barrier": "On the potential the free products can fall together into the reactants' complex with no barrier. ωB97X-D3(BJ) single points at 20 places on that approach, from -30 to -126 kJ/mol over those molecules in their lowest spins, show none over 4 kJ/mol, though one between two of them wouldn't show, and that functional and basis tend to bind more than ωB97M-V does."}], "lowest_complexes_found": [{"what": "the reactants' complex", "enthalpy_over_the_free_reactants_at_298_K_kJ_mol": {"ωB97M-V": -40.3, "PW6B95-D3(BJ)": -36.9, "PBE0-D3(BJ)": -39.6, "r²SCAN-D4": -41.9, "range": "5.0 kJ/mol, 13% of their mean size", "signs": "agree"}, "entropy_at_298_K_J_mol_K": -153.8, "parting": ["Cu–O 1.92 Å, order 0.60; summed over that group's 2 donor atoms, 1.11", "H–O 0.98 Å, order 0.96"], "forming": ["Cu–O 3.97 Å, order 0.00", "H–O 1.94 Å, order 0.04"], "charge_on_the_first_reactants_atoms_e": 0.15, "spin_on_them": 1.0}]}], "rates": {"no_saddle": "The methods enter only by the reaction's free energy, so their agreement says nothing of the rate's error.", "°C": [100, 200, 300, 400], "log10_rate_constant_cm3_per_molecule_and_s": {"ωB97M-V": [-18.5, -16.2, -14.6, -13.5], "PW6B95-D3(BJ)": [-18.2, -15.9, -14.4, -13.3], "PBE0-D3(BJ)": [-18.1, -15.8, -14.3, -13.3], "r²SCAN-D4": [-17.3, -15.2, -13.8, -12.8], "range": [1.2, 1.0, 0.8, 0.7]}, "ωB97M-V_log10_chance_per_collision": [-9.1, -6.8, -5.3, -4.2], "ωB97M-V_limited_at_300_°C_by": "the products' parting, so this is only a ceiling, and the need to line up can make the real rate far lower"}, "run_times": ["search over shapes, conformers and spins, with the learned potential OrbMol-v2 (29 atoms): 70 s on 16 vCPUs (Intel Xeon).", "ωB97X-D3(BJ) relaxations and vibrations, and single points in four functionals, in PySCF (29 atoms): 5,651 s on 16 vCPUs (AMD EPYC).", "search over shapes, conformers and spins, with the learned potential OrbMol-v2, 3 runs (4 to 18 atoms): 14 to 85 s each on 4 vCPUs (AMD EPYC).", "ωB97X-D3(BJ) relaxations and vibrations, and single points in four functionals, in PySCF (4 atoms): 23 s on 4 vCPUs (AMD EPYC).", "ωB97X-D3(BJ) relaxations and vibrations, and single points in four functionals, in PySCF, 2 runs (15 to 18 atoms): 399 to 3,347 s each on 8 vCPUs (AMD EPYC).", "search for a reaction's path, with the learned potential OrbMol-v2 (33 atoms): 2,451 s on 16 vCPUs (AMD EPYC).", "ωB97X-D3(BJ) single points along a path, in PySCF (33 atoms): 6,996 s on 32 vCPUs (AMD EPYC).", "ωB97X-D3(BJ) relaxation of a complex, its vibrations, and single points in four functionals, in PySCF (33 atoms): 7,980 s on 32 vCPUs (AMD EPYC)."]}